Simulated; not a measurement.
{"series": "Local modes of v_C–H_i in 3C-SiC, by charge", "what_changes": "the charge", "about": "These values are gathered from the members' own records, and the series may have further members that aren't given here. A pair of members is compared in the methods that have both. The methods disagree on it if two put it in opposite orders, each by more than any stated margin, and it's otherwise too close to tell if one is within that margin. Signs are counted likewise. A percentage is null where the mean size is within the margin. Agreement between methods doesn't show that they're right.", "quantities": [{"quantity": "the harmonic wavenumber of the highest local vibrational mode of the defect's light atoms and their neighbours, in cm⁻¹", "methods_and_checks": ["Plane-wave PAW DFT in VASP, by finite displacements, in cells of 64 to 224 sites. Each method relaxes the defect itself, on one fixed lattice. A mode counts as local only outside the host's phonon bands, so a defect with none may still vibrate faster than one whose mode lies in a gap between them. Another method's value is for the mode that is highest in r²SCAN, though it may not be that method's own highest. It's r²SCAN's value times their ratio, which may be from a smaller cell or fewer k-points. A small v is a vacancy. For modes of H, r²SCAN passed a check against 43 measured lines, mostly stretches, in Si, Ge, III–V and II–VI compounds and oxides. Taking the anharmonic fundamental where one is given, it was 3.3% off on average and 12% at worst, and its changes between defects in one host were 15% off, with the right sign in all 61 that were over 3%. Ten of those stretches have only a harmonic value, which was 5% too high on average. With the same anharmonic shifts, HSE06 was about 4% off (mostly too high), PBEsol 6% (mostly too low) and RPBE 3%."], "members": [{"member": "0", "note": "In r²SCAN it lies 36% above the host's phonon bands. The light atom with the largest share is H (94%), which is nearest to Si at 1.63 Å and Si at 1.64 Å.", "r²SCAN": 1311.0, "HSE06": 1192.0, "PBEsol": 1407.0, "RPBE": 1379.0}, {"member": "+1", "note": "In r²SCAN it lies 57% above the host's phonon bands. The light atom with the largest share is H (94%), which is nearest to Si at 1.61 Å and Si at 1.69 Å.", "r²SCAN": 1516.0, "HSE06": 1493.0, "PBEsol": 1572.0, "RPBE": 1553.0}, {"member": "+3", "note": "In r²SCAN no such mode was found. The H is substitutional."}], "agreement": {"margin": 10.0, "all methods": {"on_each_member's_sign": {"agree": 2, "disagree": 0}, "on_each_pair's_order": {"agree": 1, "disagree": 0}}, "HSE06 against r²SCAN": {"on_each_member's_sign": {"agree": 2, "disagree": 0}, "on_each_pair's_order": {"agree": 1, "disagree": 0}, "mean_difference": -71.0, "mean_absolute_difference_as_percent_of_the_mean_size": 5.0, "mean_absolute_difference_in_changes_between_members_as_percent_of_their_mean_size": 46.8}, "PBEsol against r²SCAN": {"on_each_member's_sign": {"agree": 2, "disagree": 0}, "on_each_pair's_order": {"agree": 1, "disagree": 0}, "mean_difference": 76.0, "mean_absolute_difference_as_percent_of_the_mean_size": 5.4, "mean_absolute_difference_in_changes_between_members_as_percent_of_their_mean_size": 19.5}, "RPBE against r²SCAN": {"on_each_member's_sign": {"agree": 2, "disagree": 0}, "on_each_pair's_order": {"agree": 1, "disagree": 0}, "mean_difference": 52.5, "mean_absolute_difference_as_percent_of_the_mean_size": 3.7, "mean_absolute_difference_in_changes_between_members_as_percent_of_their_mean_size": 15.1}}}]}